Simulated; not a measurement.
{"formula": "NiIr2Se4", "space_group": "Fd-3m", "property": "plasma frequency and Fermi velocity", "method": {"name": "r²SCAN", "program": "The DFT code and BoltzTraP2 26.3.1", "known_error": "In our tests on 28 metals, its plasma frequencies missed the measured ones by 13% in the median and were mostly too high, most of all in the magnets Fe and FeSn, at 1.7 and 2.6 times the measured."}, "notes": ["BoltzTraP2 interpolated the bands from 35 irreducible k-points. The sums over the Fermi surface are at 300 K, without spin–orbit coupling. The plasma frequency is Drude's, unscreened. All electrons are taken to have one mean free path λ, which isn't calculated. Correlations that make electrons heavier are left out."], "structure": {"origin_choice": 2, "cell": {"a": 10.207}, "sites": [["Ni", "8a", 0.125, 0.125, 0.125], ["Ir", "16d", 0.5, 0.5, 0.5], ["Se", "32e", 0.2561, 0.2561, 0.2561]], "relaxed_in": "r²SCAN", "starting_structure": "a guess, made by putting other elements into a structure that a learned potential had relaxed, and scaling its cell"}, "values": {"plasma_frequency_eV": 2.37, "rms_fermi_velocity_1e5_m_per_s": 2.73, "resistivity_times_mean_free_path_1e-16_ohm_m2": 26.3}, "ground_state": {"method": "r²SCAN", "program": "dft", "energy_above_hull_meV_per_atom": 26, "magnetic_order": "none"}, "notes_on_the_results": {"notes": ["On their own k-mesh, these sums have 0.55 states per eV and atom at the Fermi level."]}, "run_times": {"this_property": ["r²SCAN single point with band energies, 2 runs (14 atoms, 6×6×6 k-mesh): 11 s (bands at 20 k-points) and 14 s (bands at 35 k-points) on 4 vCPUs (AMD EPYC).", "r²SCAN single point with band energies (14 atoms, 6×6×6 k-mesh, bands at 320 k-points): 81 s on 16 vCPUs (Intel Xeon).", "BoltzTraP2, band interpolation and Boltzmann transport, 2 runs (14 atoms, 6 bands): 4 s (20 irreducible k-points) and 4 s (35 irreducible k-points) on 4 vCPUs (AMD EPYC).", "Together these used 24 vCPU-minutes."]}}